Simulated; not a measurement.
{"material": "P6/mmm YB₂(10-11) on F-43m BeSe(100)", "family": "metals on semiconductors and insulators", "design": {"substrate": "BeSe", "film": "YB2", "fit": 1}, "method": "One abrupt interface between two stoichiometric slabs in vacuum, at 0 K, with the film strained to the substrate. Indices are on the axes of each space group's standard setting. Each crystal was relaxed beforehand in r²SCAN+rVV10 in VASP. The learned potential PET-MAD ranked its faces and endings, and with D3 chose the arrangement, and but for magnetic metals and some other magnets set the film's thinning and inner displacements and each slab's far face, which DFT holds as they are. r²SCAN+rVV10 in our DFT code (PAW, 480 eV, dipole correction) relaxed up to 6 Å on each side of the interface, and the same atoms of each slab alone, for up to three pairs of endings. The values are those of the pair with the highest work of separation less the cost of its two cuts, which is the potential's less what the bare slabs gain in DFT. Band edges are those of the unstrained bulk crystals in HSE06, plus any spin–orbit shift from r²SCAN in VASP, lined up by the atoms' potentials in each slab's middle, and followed to the interface along any field there.", "check_against_measurements": {"summary": "The barriers were compared with published measurements on 249 pairs, whatever face was measured and with a pair's two barriers related by its measured gap, and were 0.45 eV off for electrons and 0.53 for holes (root mean square), with the largest misses on wide gaps. Their differences between two substrates under one metal beat predicting none, though for electrons only narrowly without the gaps of over 5 eV, but those between two metals on one substrate didn't: they were 0.44 eV off against 0.38, though 70% of those measured at 0.2 eV or more had the right sign. The works were compared with those of 62 pairs, mostly from liquid drops on ceramics or glass and then raised by 28% (the median by which the solid metals' calculated surface energies exceed their liquids' measured surface tensions), and were 0.76 J/m² too high on average, most of all on nitrides, SiC and diamond, and their differences were worse than predicting none (1.04 against 0.54 J/m²). The dipole is unchecked. Where two metals' barriers were calculated to differ by 0.65 eV or more, the measured difference was typically a third of that, so a ranking of metals is the calculation's, and may not hold in real contacts. The 25 electron barriers that were calculated at 0.6 eV or less, with 1.5 eV or more for holes, were 0.5 eV too low on average. About a fifth of the library was added after this comparison: most of its magnets, ordered alloys and semimetals, every crystal of over 24 atoms, and those with Pr, Nd or a noble gas. Eleven electron barriers with those metals, seven of them Cr's, were then 0.77 eV off, or 0.43 without Cr on BN, which was 2.2 eV too low. Three more were stopped unfinished.", "properties": {"electron barrier": {"bar": "missed, with an error in a change of substrate of 0.63 eV, against a bar of 0.40 and 1.31 for predicting no change", "least_change_taken_as_resolved": "0.65 eV"}, "hole barrier": {"bar": "missed, with an error in a change of substrate of 0.80 eV, against a bar of 0.40 and 1.71 for predicting no change", "least_change_taken_as_resolved": "0.8 eV"}}, "failed": {"a barrier's change between two metals on one substrate": "an error of 0.44 eV, against a bar of 0.40 and 0.38 for predicting no change", "work of separation": "an error in a change of 1.04 J/m², against a bar of 0.45 and 0.54 for predicting no change"}}, "known_limit": "Against measurements of liquid metals on crystals with a gap, this method's works of separation did worse than predicting no change. They are those of ideal, clean faces, and can be many times the measured ones, above all on diamond, SiC and nitrides. Our DFT code often warns that a k-mesh, which is shifted off Γ, lacks the crystal's symmetry. For 107 bulk crystals with that warning, the HSE06 gaps were within 0.1 eV of VASP's. Its effect on the slabs is untested.", "warnings": ["Nothing tests how far the two crystals would react in time, or whether this interface could be grown. Other faces, endings or oxygen contents can give very different values."], "caution": "Some of these results are doubtful; see the notes after them.", "substrate": {"formula": "BeSe", "space_group": "F-43m", "lattice_lengths_A": [5.156, 5.156, 5.156], "face": "(100)", "cells_in_the_ending": 2, "outer_planes_before_relaxing": "Be, Se₂ at 1.3 Å, Be₂ at 2.6 Å", "on_the_relaxed_bare_face": "each element's outermost atom lies at a depth of 0.0 Å for Be and 0.1 Å for Se", "hse06_gap_eV": 3.34, "r2scan_rvv10_gap_without_spin_orbit_coupling_eV": 3.06, "spin_orbit_coupling_included": true, "bare_ionisation_energy_eV": 6.07, "bare_electron_affinity_eV": 2.74}, "film": {"formula": "YB2", "space_group": "P6/mmm", "lattice_lengths_A": [3.296, 3.296, 3.86], "face": "(10-11)", "cells_in_the_ending": 1, "outer_planes_before_relaxing": "B, Y at 0.4 Å, B at 0.8 Å, B at 2.3 Å", "on_the_relaxed_bare_face": "each element's outermost atom lies at a depth of 0.0 Å for Y and 0.0 Å for B", "note": "The lattice lengths are the unstrained crystal's, and the bare levels the strained film's.", "bare_work_function_eV": 3.26}, "fit": "5 cells of YB₂(10-11) on 6 of BeSe(100), with [2-1-1-3] along [001], in 79.7 Å² and 174 atoms; the film is strained by +1.9% and −1.1% in the plane and −0.1% along its normal", "values": {"electron_barrier_eV": 1.71, "hole_barrier_eV": 1.63, "work_of_separation_J_per_m2": 1.79, "shortest_distance_across_A": 1.83, "interface_dipole_eV": -1.18}, "standard_errors": {}, "definitions": {"electron_barrier_eV": "The substrate's conduction edge less the Fermi level.", "hole_barrier_eV": "The Fermi level less the substrate's valence edge.", "work_of_separation_J_per_m2": "The energy to part the interface into two relaxed slabs, with the film still strained.", "shortest_distance_across_A": "The shortest distance between an atom of the substrate and one of the film.", "interface_dipole_eV": "How far joining raises the film's levels against the substrate's, from where a common vacuum level puts them."}, "search": ["the learned potential PET-MAD, with D3's dispersion, relaxed 32 placings of 2 pairs of endings, and has a work of separation of 2.08 J/m² for this one", "BeSe(100) is made neutral by a partly filled outer plane, and ends, before relaxing and in 2 cells of its face, in Be, Se₂ at 1.3 Å, Be₂ at 2.6 Å", "YB₂ ends, before relaxing and in one cell of its face, in B, Y at 0.4 Å, B at 0.8 Å, B at 2.3 Å"], "other_endings": ["in the same DFT with BeSe ending in Se, Be₂ at 1.3 Å, Se₂ at 2.6 Å, which ranks 1.29 J/m² behind: electron barrier 0.62 eV, hole barrier 2.72 eV, dipole −1.65 eV and work of separation 0.62 J/m², with a bare ionisation energy of 7.63 eV for BeSe and B–Se nearest across (its joined cell's furthest atom, of Be, moved 0.76 Å)"], "bonding": "shortest distance across 1.83 Å (B–Be, the film's atom first); contacts within 1.17 times their covalent radii and 0.7 Å of both atoms' shortest: B–Be 5.0 per nm² at 1.83–2.03 Å, B–Se 1.3 per nm² at 2.32 Å, Y–Se 8.8 per nm² at 2.84–3.63 Å", "structure": {"cell_A": [[3.645, 3.645, 0.0], [-10.936, 10.936, 0.0], [0.0, 0.0, 43.2]], "symbols": "Be Se Se Be Be Se Se Be Be Se Se Be Be Se Se Be Be Se Se Be Be Se Se Be Be Se Se Be Be Se Se Be Be Se Se Be Be Se Se Be Be Se Se Be Be Se Se Be Be Se Se Be Be Se Se Be Be Se Se Be Be Se Se Be Be Se Se Be Be Se Se Be Be Se Se Be Be Se Se Be Be Se Se Be B Y B B Y B B Y B B Y B B Y B B Y B B Y B B Y B B Y B B Y B B Y B B Y B B Y B B Y B B Y B B Y B B Y B B Y B B Y B B Y B B Y B B Y B B Y B B Y B B Y B B Y B B Y B B Y B B Y B B Y B", "substrate_atoms": 84, "positions_from_the_learned_potential_A": [[-1.81, 5.47, 6.64], [-1.82, 3.48, 6.71], [1.82, 3.81, 6.71], [-3.64, 3.65, 8.05], [0.0, 3.64, 8.05], [-0.01, 5.47, 9.35], [0.01, 1.82, 9.36], [-1.82, 5.47, 10.64], [-1.82, 1.82, 10.63], [-1.82, 3.65, 11.92], [1.82, 3.65, 11.92], [-3.65, 3.65, 13.21], [0.0, 3.65, 13.21], [0.0, 5.47, 14.5], [0.0, 1.82, 14.5], [-1.82, 5.47, 15.78], [-1.82, 1.82, 15.78], [-1.82, 3.65, 17.07], [1.82, 3.65, 17.07], [-3.65, 3.7, 18.31], [-0.0, 3.63, 18.3], [-0.01, 5.49, 19.5], [0.02, 1.79, 19.56], [-1.79, 5.55, 20.75], [1.79, 5.41, 20.72], [-1.78, 3.65, 21.86], [1.81, 3.66, 22.06], [-0.07, 3.27, 23.07], [-5.46, 9.12, 6.64], [-5.47, 7.12, 6.71], [-1.82, 7.46, 6.71], [-7.29, 7.29, 8.05], [-3.64, 7.29, 8.05], [-3.65, 9.11, 9.35], [-3.64, 5.47, 9.36], [-5.47, 9.11, 10.64], [-5.47, 5.47, 10.63], [-5.47, 7.29, 11.92], [-1.82, 7.29, 11.92], [-7.29, 7.29, 13.21], [-3.65, 7.29, 13.21], [-3.65, 9.11, 14.5], [-3.65, 5.47, 14.5], [-5.47, 9.11, 15.78], [-5.47, 5.47, 15.78], [-5.47, 7.29, 17.07], [-1.82, 7.29, 17.07], [-7.28, 7.29, 18.39], [-3.66, 7.33, 18.37], [-3.66, 9.13, 19.74], [-3.7, 5.51, 19.64], [-5.45, 9.06, 21.07], [-1.84, 9.12, 21.05], [-5.48, 7.28, 22.36], [-1.78, 7.18, 22.27], [-3.46, 4.07, 23.12], [-9.1, 12.76, 6.64], [-9.11, 10.77, 6.71], [-5.47, 11.11, 6.71], [-10.94, 10.94, 8.05], [-7.29, 10.93, 8.05], [-7.3, 12.76, 9.35], [-7.28, 9.11, 9.36], [-9.11, 12.76, 10.64], [-9.11, 9.11, 10.63], [-9.11, 10.94, 11.92], [-5.47, 10.94, 11.92], [0.0, 0.0, 13.21], [-7.29, 10.94, 13.21], [-7.29, 12.76, 14.5], [-7.29, 9.11, 14.5], [1.82, 1.82, 15.78], [-9.11, 9.11, 15.78], [-9.11, 10.94, 17.07], [-5.47, 10.94, 17.07], [-7.28, 14.54, 18.33], [-7.28, 10.91, 18.36], [-7.26, 12.71, 19.65], [-7.26, 9.11, 19.73], [-9.12, 12.74, 20.87], [-9.1, 9.18, 20.95], [-9.22, 10.96, 22.17], [-5.5, 11.06, 22.55], [-7.51, 11.39, 23.46], [-8.21, 12.84, 36.54], [-7.73, 10.15, 36.56], [-6.51, 12.59, 36.11], [-9.57, 10.1, 34.52], [-8.38, 12.49, 34.1], [-7.88, 9.84, 33.81], [-7.36, 10.87, 32.22], [-6.14, 13.32, 31.86], [-8.57, 12.12, 31.48], [-8.05, 13.15, 29.94], [-7.56, 10.49, 29.56], [-6.32, 12.93, 29.19], [-9.44, 10.32, 27.62], [-8.2, 12.79, 27.33], [-7.75, 10.07, 26.88], [-7.25, 11.09, 25.39], [-9.65, 10.01, 24.84], [-8.37, 12.4, 24.9], [-5.29, 11.38, 36.54], [-4.81, 8.69, 36.56], [-7.23, 7.48, 36.11], [-6.66, 8.64, 34.52], [-5.46, 11.03, 34.1], [-4.96, 8.39, 33.81], [-4.45, 9.42, 32.22], [-6.87, 8.22, 31.86], [-5.65, 10.66, 31.48], [-5.13, 11.69, 29.94], [-4.64, 9.03, 29.56], [-7.07, 7.84, 29.19], [-6.56, 8.86, 27.6], [-5.31, 11.32, 27.24], [-4.84, 8.61, 26.86], [-4.32, 9.63, 25.36], [-6.73, 8.46, 24.72], [-5.54, 10.83, 24.76], [-6.02, 6.27, 36.54], [-1.89, 7.23, 36.56], [-4.32, 6.03, 36.11], [-3.74, 7.18, 34.52], [-2.55, 9.57, 34.1], [-2.05, 6.93, 33.81], [-1.53, 7.96, 32.22], [-3.95, 6.76, 31.86], [-2.73, 9.2, 31.48], [-5.86, 6.59, 29.94], [-1.72, 7.58, 29.56], [-4.14, 6.38, 29.2], [-3.64, 7.41, 27.63], [-6.04, 6.27, 27.36], [-1.95, 7.18, 26.9], [-1.43, 8.27, 25.48], [-3.82, 7.0, 24.7], [-2.69, 9.32, 25.0], [-3.1, 4.82, 36.54], [1.02, 5.77, 36.56], [-1.4, 4.57, 36.11], [-0.83, 5.72, 34.52], [-3.28, 4.47, 34.1], [0.87, 5.47, 33.81], [-2.26, 2.85, 32.22], [-1.04, 5.3, 31.86], [-3.46, 4.1, 31.48], [-2.94, 5.13, 29.94], [-2.45, 2.47, 29.56], [-1.23, 4.92, 29.2], [-0.72, 5.95, 27.62], [-3.14, 4.78, 27.32], [0.99, 5.73, 26.89], [-2.12, 3.13, 25.47], [-0.95, 5.61, 24.85], [-3.36, 4.38, 24.9], [-0.19, 3.36, 36.54], [0.29, 0.67, 36.56], [1.51, 3.11, 36.11], [2.09, 4.27, 34.52], [-0.36, 3.01, 34.1], [0.14, 0.37, 33.81], [0.66, 1.4, 32.22], [1.88, 3.84, 31.86], [-0.55, 2.64, 31.48], [-0.03, 3.67, 29.94], [0.46, 1.01, 29.56], [1.7, 3.46, 29.2], [2.22, 4.5, 27.63], [-0.19, 3.32, 27.32], [0.29, 0.63, 26.9], [0.87, 1.72, 25.44], [2.09, 4.19, 24.84], [-0.37, 2.94, 24.86]], "relaxed_positions_A": [[-1.81, 5.47, 6.64], [-1.82, 3.48, 6.71], [1.82, 3.81, 6.71], [-3.64, 3.65, 8.05], [0.0, 3.64, 8.05], [-0.01, 5.47, 9.35], [0.01, 1.82, 9.36], [-1.82, 5.47, 10.64], [-1.82, 1.82, 10.63], [-1.82, 3.65, 11.92], [1.82, 3.65, 11.92], [-3.65, 3.65, 13.21], [0.0, 3.65, 13.21], [0.0, 5.47, 14.5], [0.0, 1.82, 14.5], [-1.82, 5.47, 15.78], [-1.82, 1.82, 15.78], [-1.82, 3.65, 17.07], [1.82, 3.65, 17.07], [-3.65, 3.7, 18.32], [-0.0, 3.63, 18.31], [-0.01, 5.5, 19.49], [0.01, 1.79, 19.56], [-1.79, 5.56, 20.76], [1.78, 5.42, 20.73], [-1.79, 3.66, 21.88], [1.79, 3.68, 22.07], [-0.07, 3.24, 23.09], [-5.46, 9.12, 6.64], [-5.47, 7.12, 6.71], [-1.82, 7.46, 6.71], [-7.29, 7.29, 8.05], [-3.64, 7.29, 8.05], [-3.65, 9.11, 9.35], [-3.64, 5.47, 9.36], [-5.47, 9.11, 10.64], [-5.47, 5.47, 10.63], [-5.47, 7.29, 11.92], [-1.82, 7.29, 11.92], [-7.29, 7.29, 13.21], [-3.65, 7.29, 13.21], [-3.65, 9.11, 14.5], [-3.65, 5.47, 14.5], [-5.47, 9.11, 15.78], [-5.47, 5.47, 15.78], [-5.47, 7.29, 17.07], [-1.82, 7.29, 17.07], [-7.28, 7.3, 18.41], [-3.66, 7.33, 18.38], [-3.66, 9.14, 19.75], [-3.7, 5.51, 19.65], [-5.46, 9.1, 21.11], [-1.84, 9.14, 21.06], [-5.48, 7.3, 22.37], [-1.78, 7.18, 22.28], [-3.46, 4.06, 23.12], [-9.1, 12.76, 6.64], [-9.11, 10.77, 6.71], [-5.47, 11.11, 6.71], [-10.94, 10.94, 8.05], [-7.29, 10.93, 8.05], [-7.3, 12.76, 9.35], [-7.28, 9.11, 9.36], [-9.11, 12.76, 10.64], [-9.11, 9.11, 10.63], [-9.11, 10.94, 11.92], [-5.47, 10.94, 11.92], [0.0, 0.0, 13.21], [-7.29, 10.94, 13.21], [-7.29, 12.76, 14.5], [-7.29, 9.11, 14.5], [1.82, 1.82, 15.78], [-9.11, 9.11, 15.78], [-9.11, 10.94, 17.07], [-5.47, 10.94, 17.07], [-7.28, 14.54, 18.34], [-7.28, 10.91, 18.38], [-7.26, 12.73, 19.66], [-7.26, 9.11, 19.73], [-9.12, 12.75, 20.89], [-9.1, 9.18, 20.98], [-9.23, 10.97, 22.19], [-5.51, 11.07, 22.53], [-7.51, 11.43, 23.47], [-8.19, 12.84, 36.57], [-7.71, 10.15, 36.59], [-6.49, 12.59, 36.14], [-9.56, 10.1, 34.55], [-8.36, 12.49, 34.13], [-7.86, 9.84, 33.84], [-7.35, 10.87, 32.25], [-6.12, 13.32, 31.89], [-8.55, 12.12, 31.51], [-8.03, 13.15, 29.97], [-7.54, 10.49, 29.59], [-6.3, 12.92, 29.22], [-9.43, 10.31, 27.67], [-8.18, 12.78, 27.36], [-7.74, 10.05, 26.92], [-7.23, 11.06, 25.44], [-9.65, 9.99, 24.88], [-8.35, 12.39, 24.93], [-5.27, 11.38, 36.57], [-4.79, 8.69, 36.59], [-7.22, 7.48, 36.14], [-6.64, 8.64, 34.55], [-5.45, 11.03, 34.13], [-4.95, 8.39, 33.84], [-4.43, 9.42, 32.25], [-6.85, 8.22, 31.89], [-5.63, 10.66, 31.51], [-5.11, 11.69, 29.97], [-4.62, 9.03, 29.59], [-7.06, 7.82, 29.23], [-6.54, 8.86, 27.64], [-5.29, 11.33, 27.28], [-4.83, 8.59, 26.89], [-4.31, 9.61, 25.41], [-6.75, 8.41, 24.77], [-5.53, 10.8, 24.83], [-6.0, 6.27, 36.57], [-1.87, 7.23, 36.59], [-4.3, 6.03, 36.14], [-3.72, 7.18, 34.55], [-2.53, 9.57, 34.13], [-2.03, 6.93, 33.84], [-1.51, 7.96, 32.25], [-3.94, 6.76, 31.89], [-2.72, 9.2, 31.51], [-5.84, 6.59, 29.97], [-1.7, 7.58, 29.59], [-4.13, 6.37, 29.23], [-3.62, 7.4, 27.66], [-6.01, 6.28, 27.38], [-1.95, 7.15, 26.93], [-1.42, 8.21, 25.52], [-3.82, 6.95, 24.72], [-2.68, 9.28, 25.03], [-3.08, 4.82, 36.57], [1.04, 5.77, 36.59], [-1.38, 4.57, 36.14], [-0.81, 5.72, 34.55], [-3.26, 4.47, 34.13], [0.89, 5.47, 33.84], [-2.24, 2.85, 32.25], [-1.02, 5.3, 31.89], [-3.44, 4.1, 31.51], [-2.93, 5.13, 29.97], [-2.43, 2.47, 29.59], [-1.22, 4.91, 29.23], [-0.71, 5.93, 27.66], [-3.12, 4.76, 27.34], [1.0, 5.7, 26.93], [-2.11, 3.11, 25.52], [-0.94, 5.55, 24.85], [-3.35, 4.33, 24.93], [-0.17, 3.36, 36.57], [0.31, 0.67, 36.59], [1.53, 3.11, 36.14], [2.11, 4.27, 34.55], [-0.34, 3.01, 34.13], [0.16, 0.37, 33.84], [0.67, 1.4, 32.25], [1.9, 3.84, 31.89], [-0.53, 2.64, 31.51], [-0.01, 3.67, 29.97], [0.48, 1.01, 29.59], [1.71, 3.45, 29.23], [2.22, 4.47, 27.67], [-0.19, 3.31, 27.35], [0.29, 0.6, 26.92], [0.86, 1.69, 25.51], [2.07, 4.11, 24.86], [-0.37, 2.9, 24.9]], "largest_force_eV_per_A": 0.03}, "notes_on_the_results": {"warnings": ["BeSe's bare levels, and so the dipole, are those of its partly filled plane, and may be far from a real surface's. So may the line-up, where the crystals hardly bond.", "The joined cell has rearranged, moving an atom of Be in BeSe by 3.3 Å, and another search could end elsewhere."]}, "run_times": ["structure search with the learned potential PET-MAD and D3 (174 atoms): 287 s on 16 vCPUs (Intel Xeon).", "r²SCAN+rVV10 potentials and edges of a bulk crystal in our DFT code (2 atoms): 5 s on 16 vCPUs (Intel Xeon).", "HSE06 band edges of a bulk crystal in our DFT code (2 atoms): 9 s on 16 vCPUs (AMD EPYC).", "r²SCAN+rVV10 relaxation of a slab in our DFT code, 5 runs (84 to 174 atoms): 159 to 1,600 s each on 16 vCPUs (Intel Xeon).", "r²SCAN+rVV10 single point of a slab in our DFT code, 5 runs (84 to 174 atoms): 70 to 644 s each on 16 vCPUs (Intel Xeon)."]}